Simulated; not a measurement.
{"material": "6H SiC(0001)B on Pna2₁ ZnGeN₂(100)", "family": "junctions of semiconductors and insulators", "design": {"substrate": "ZnGeN2", "film": "SiC 6H", "fit": 1}, "method": "One abrupt interface between two stoichiometric slabs in vacuum, at 0 K, with the film strained to the substrate. Indices are on the axes of each space group's standard setting. Each crystal was relaxed beforehand in r²SCAN+rVV10 in VASP. The learned potential PET-MAD ranked its faces and endings, and with D3 chose the arrangement, and but for magnetic metals and some other magnets set the film's thinning and inner displacements and each slab's far face, which DFT holds as they are. r²SCAN+rVV10 in our DFT code (PAW, 480 eV, dipole correction) relaxed up to 6 Å on each side of the interface, and the same atoms of each slab alone, for up to three pairs of endings. The values are those of the pair with the highest work of separation less the cost of its two cuts, which is the potential's less what the bare slabs gain in DFT. Band edges are those of the unstrained bulk crystals in HSE06, plus any spin–orbit shift from r²SCAN in VASP, lined up by the atoms' potentials in each slab's middle, and followed to the interface along any field there.", "check_against_measurements": {"summary": "The valence offsets were compared with published measurements on 103 pairs, whatever face was measured, and the conduction offsets on 40, many of them derived from measured gaps. They were 0.91 and 0.93 eV off (root mean square). Half of the valence offsets were within 0.38 eV, but 19 missed by over 1 eV, and the worst by 3.9 eV. Sorted afterwards, those with a face that is said to be made neutral by a partly filled plane, or with a warning of a field, did no better than predicting no change, and those with a gap of over 6 eV were about 1.2 eV off. The work and the dipole are unchecked. About a fifth of the library was added after this comparison: most of its magnets, ordered alloys and semimetals, every crystal of over 24 atoms, and those with Pr, Nd or a noble gas.", "properties": {"valence offset": {"bar": "missed, with a mean error in a change of 0.92 eV, against a bar of 0.35 and 1.76 for predicting no change", "least_change_taken_as_resolved": "0.95 eV"}, "conduction offset": {"bar": "missed, with a mean error in a change of 0.70 eV, against a bar of 0.35 and 1.42 for predicting no change", "least_change_taken_as_resolved": "0.95 eV"}}}, "warnings": ["Nothing tests how far the two crystals would react in time, or whether this interface could be grown. Other faces, endings or oxygen contents can give very different values."], "caution": "Some of these results are doubtful; see the notes after them.", "substrate": {"formula": "ZnGeN2", "space_group": "Pna2_1", "lattice_lengths_A": [5.439, 6.42, 5.182], "face": "(100)", "cells_in_the_ending": 1, "outer_planes_before_relaxing": "ZnGeN₂, ZnGeN₂ at 1.0 Å, ZnGeN₂ at 2.8 Å", "on_the_relaxed_bare_face": "each element's outermost atom lies at a depth of 0.0 Å for N, 0.3 Å for Zn and 0.5 Å for Ge", "hse06_gap_eV": 3.26, "r2scan_rvv10_gap_without_spin_orbit_coupling_eV": 2.27, "spin_orbit_coupling_included": true, "bare_ionisation_energy_eV": 6.77, "bare_electron_affinity_eV": 3.5}, "film": {"formula": "SiC", "space_group": "P6_3mc (6H)", "lattice_lengths_A": [3.074, 3.074, 15.086], "face": "(0001)B", "cells_in_the_ending": 4, "outer_planes_before_relaxing": "Si, C₄ at 1.9 Å, Si₄ at 2.5 Å", "on_the_relaxed_bare_face": "each element's outermost atom lies at a depth of 0.0 Å for Si and 0.9 Å for C", "note": "The lattice lengths are the unstrained crystal's, and the bare levels the strained film's.", "hse06_gap_eV": 2.91, "r2scan_rvv10_gap_without_spin_orbit_coupling_eV": 2.36, "spin_orbit_coupling_included": false, "bare_ionisation_energy_eV": 5.95, "bare_electron_affinity_eV": 3.03}, "fit": "8 cells of SiC(0001)B on 2 of ZnGeN₂(100), with [11-20] along [010], in 66.5 Å² and 256 atoms; the film is strained by +4.4% and −2.7% in the plane and −0.1% along its normal", "values": {"valence_offset_eV": 0.85, "conduction_offset_eV": 0.5, "work_of_separation_J_per_m2": 2.94, "shortest_distance_across_A": 1.67, "interface_dipole_eV": 0.03, "alignment": "staggered (type II), with the lower conduction edge in ZnGeN₂ and the higher valence edge in SiC"}, "standard_errors": {}, "definitions": {"valence_offset_eV": "The film's valence edge less the substrate's.", "conduction_offset_eV": "The film's conduction edge less the substrate's.", "work_of_separation_J_per_m2": "The energy to part the interface into two relaxed slabs, with the film still strained.", "shortest_distance_across_A": "The shortest distance between an atom of the substrate and one of the film.", "interface_dipole_eV": "How far joining raises the film's levels against the substrate's, from where a common vacuum level puts them."}, "search": ["the learned potential PET-MAD, with D3's dispersion, relaxed 48 placings of 3 pairs of endings, and has a work of separation of 3.04 J/m² for this one", "ZnGeN₂ ends, before relaxing and in one cell of its face, in ZnGeN₂, ZnGeN₂ at 1.0 Å, ZnGeN₂ at 2.8 Å", "SiC(0001)B is made neutral by a partly filled outer plane, and ends, before relaxing and in 4 cells of its face, in Si, C₄ at 1.9 Å, Si₄ at 2.5 Å"], "other_endings": ["in the same DFT with SiC ending in C₃, Si₄ at 0.6 Å, C₄ at 2.5 Å, which ranks 0.15 J/m² behind: valence offset +0.69 eV, conduction offset +0.34 eV, dipole +1.40 eV and work of separation 2.99 J/m², with a bare ionisation energy of 7.47 eV for SiC and C–N nearest across (its joined cell's furthest atom, of C, moved 1.12 Å; less sure, for states deep in a bare slab's gap)", "in the same DFT with SiC ending in another arrangement of the same planes, which ranks 0.18 J/m² behind: valence offset +0.93 eV, conduction offset +0.58 eV, dipole +0.02 eV and work of separation 2.92 J/m², with a bare ionisation energy of 5.86 eV for SiC and Si–N nearest across (its joined cell's furthest atom, of Si, moved 2.02 Å; less sure, for a field in a slab, states deep in a bare slab's gap, a rearranged joined cell and a rearranged bare slab)"], "bonding": "shortest distance across 1.67 Å (Si–N, the film's atom first); contacts within 1.17 times their covalent radii and 0.7 Å of both atoms' shortest: Si–N 6.0 per nm² at 1.67–1.83 Å, C–Ge 3.0 per nm² at 2.05–2.06 Å, C–Zn 4.5 per nm² at 2.10–2.30 Å, Si–Ge 1.5 per nm² at 2.19 Å", "structure": {"cell_A": [[0.0, 6.42, 0.0], [-10.364, 0.0, 0.0], [0.0, 0.0, 53.76]], "symbols": "N Zn Ge N N Ge Zn N N Zn Ge N N Ge Zn N N Zn Ge N N Ge Zn N N Zn Ge N N Ge Zn N N Zn Ge N N Ge Zn N N Zn Ge N N Ge Zn N N Zn Ge N N Ge Zn N N Zn Ge N N Ge Zn N N Zn Ge N N Ge Zn N N Zn Ge N N Ge Zn N N Zn Ge N N Ge Zn N N Zn Ge N N Ge Zn N N Zn Ge N N Ge Zn N N Zn Ge N N Ge Zn N Si Si Si C C C C Si Si Si Si C C C C Si Si Si Si C C C C Si Si Si Si C C C C Si Si Si Si C C C C Si Si Si Si C C C C Si Si Si Si C C C C Si Si Si Si C C C C Si Si Si Si C C C C Si Si Si Si C C C C Si Si Si Si C C C C Si Si Si Si C C C C Si Si Si Si C C C C Si Si Si Si C C C C Si Si Si Si C C C C Si Si Si Si C C C C Si Si Si Si C C C C Si Si Si Si C C C C Si", "substrate_atoms": 112, "positions_from_the_learned_potential_A": [[-4.63, 5.56, 6.87], [-2.77, 5.64, 7.16], [-2.71, 2.46, 7.36], [-4.45, 2.5, 7.12], [-1.83, 3.98, 7.71], [-10.32, 4.11, 7.75], [-5.18, 0.76, 7.76], [-2.01, 0.9, 7.96], [-4.64, 4.1, 9.6], [-2.61, 4.03, 9.74], [-2.6, 0.79, 9.78], [-4.45, 0.71, 9.79], [-1.85, 5.7, 10.5], [-10.34, 5.6, 10.55], [-5.17, 2.41, 10.58], [-2.03, 2.32, 10.67], [-4.62, 5.52, 12.33], [-2.59, 5.62, 12.41], [-2.59, 2.41, 12.44], [-4.45, 2.5, 12.5], [-1.86, 3.92, 13.22], [-0.0, 4.01, 13.28], [-5.18, 0.8, 13.31], [-2.03, 0.9, 13.39], [-4.62, 4.11, 15.05], [-2.59, 4.01, 15.13], [-2.59, 0.8, 15.16], [-4.45, 0.71, 15.22], [-1.86, 5.71, 15.94], [-0.0, 5.62, 16.0], [-5.18, 2.41, 16.03], [-2.03, 2.31, 16.11], [-4.62, 5.52, 17.77], [-2.59, 5.62, 17.85], [-2.59, 2.41, 17.88], [-4.45, 2.5, 17.94], [-1.86, 3.92, 18.66], [-0.0, 4.01, 18.72], [-5.18, 0.8, 18.75], [-2.03, 0.9, 18.83], [-4.64, 4.12, 20.55], [-2.61, 4.15, 20.48], [-2.58, 0.73, 20.56], [-4.45, 0.7, 20.76], [-1.88, 5.71, 21.39], [-0.06, 5.62, 21.53], [-5.32, 2.4, 21.26], [-1.98, 2.37, 21.2], [-4.63, 5.5, 23.44], [-2.76, 5.69, 24.36], [-2.54, 2.48, 22.83], [-4.24, 2.59, 23.96], [-1.93, 3.79, 24.08], [-0.06, 4.0, 24.34], [-5.11, 0.82, 24.25], [-2.09, 1.16, 24.08], [-9.81, 5.56, 6.87], [-7.95, 5.64, 7.16], [-7.89, 2.46, 7.36], [-9.63, 2.5, 7.12], [-7.01, 3.98, 7.71], [-5.14, 4.11, 7.75], [-10.36, 0.76, 7.76], [-7.19, 0.9, 7.96], [-9.82, 4.1, 9.6], [-7.79, 4.03, 9.74], [-7.78, 0.79, 9.78], [-9.63, 0.71, 9.79], [-7.03, 5.7, 10.5], [-5.16, 5.6, 10.55], [-10.35, 2.41, 10.58], [-7.21, 2.32, 10.67], [-9.8, 5.52, 12.33], [-7.77, 5.62, 12.41], [-7.77, 2.41, 12.44], [-9.63, 2.5, 12.5], [-7.04, 3.92, 13.22], [-5.18, 4.01, 13.28], [-10.36, 0.8, 13.31], [-7.21, 0.9, 13.39], [-9.8, 4.11, 15.05], [-7.77, 4.01, 15.13], [-7.77, 0.8, 15.16], [-9.63, 0.71, 15.22], [-7.04, 5.71, 15.94], [-5.18, 5.62, 16.0], [-10.36, 2.41, 16.03], [-7.21, 2.31, 16.11], [-9.8, 5.52, 17.77], [-7.77, 5.62, 17.85], [-7.77, 2.41, 17.88], [-9.63, 2.5, 17.94], [-7.04, 3.92, 18.66], [-5.18, 4.01, 18.72], [-10.36, 0.8, 18.75], [-7.21, 0.9, 18.83], [-9.81, 4.14, 20.52], [-7.8, 4.06, 20.54], [-7.79, 0.78, 20.6], [-9.64, 0.69, 20.71], [-7.04, 5.71, 21.39], [-5.18, 5.6, 21.6], [-10.28, 2.43, 21.48], [-7.28, 2.34, 21.49], [-9.91, 5.54, 23.37], [-7.88, 5.59, 23.28], [-7.83, 2.47, 23.27], [-9.68, 2.51, 23.46], [-7.08, 3.94, 23.95], [-5.37, 4.08, 24.44], [-0.09, 0.84, 24.44], [-7.16, 0.91, 23.98], [-8.61, 0.83, 46.89], [-8.61, 4.13, 46.89], [-6.11, 5.69, 46.87], [-4.29, 5.69, 46.67], [-6.88, 4.13, 46.64], [-4.26, 2.48, 46.64], [-6.88, 0.83, 46.64], [-4.31, 5.69, 44.67], [-6.88, 4.06, 44.78], [-4.35, 2.48, 44.78], [-6.89, 0.9, 44.78], [-8.66, 0.87, 44.14], [-6.08, 2.48, 44.12], [-8.66, 4.08, 44.15], [-6.07, 5.69, 44.14], [-8.7, 0.87, 42.24], [-6.1, 2.48, 42.24], [-8.7, 4.08, 42.24], [-6.1, 5.69, 42.24], [-5.27, 4.08, 41.62], [-7.86, 2.48, 41.62], [-5.27, 0.87, 41.62], [-7.86, 5.69, 41.62], [-5.29, 4.08, 39.73], [-7.88, 2.48, 39.73], [-5.29, 0.87, 39.73], [-7.88, 5.69, 39.73], [-4.46, 5.69, 39.11], [-7.05, 4.08, 39.11], [-4.46, 2.48, 39.11], [-7.05, 0.87, 39.11], [-4.44, 5.69, 37.22], [-7.03, 4.08, 37.22], [-4.44, 2.48, 37.22], [-7.03, 0.87, 37.22], [-5.27, 4.08, 36.6], [-7.86, 2.48, 36.6], [-5.27, 0.87, 36.6], [-7.86, 5.69, 36.6], [-5.26, 4.08, 34.71], [-7.85, 2.48, 34.71], [-5.26, 0.88, 34.71], [-7.85, 5.69, 34.71], [-8.68, 0.87, 34.09], [-6.09, 2.48, 34.09], [-8.68, 4.08, 34.09], [-6.09, 5.69, 34.09], [-8.66, 0.87, 32.2], [-6.07, 2.48, 32.2], [-8.66, 4.08, 32.2], [-6.07, 5.69, 32.2], [-4.3, 5.69, 31.58], [-6.9, 4.08, 31.58], [-4.3, 2.48, 31.58], [-6.9, 0.87, 31.58], [-4.32, 5.69, 29.72], [-6.93, 4.08, 29.69], [-4.32, 2.48, 29.7], [-6.92, 0.87, 29.7], [-8.71, 0.87, 29.16], [-6.07, 2.49, 29.09], [-8.67, 4.08, 28.98], [-6.08, 5.68, 29.1], [-8.85, 0.87, 27.34], [-6.1, 2.51, 27.23], [-8.66, 4.08, 27.01], [-6.12, 5.66, 27.24], [-5.3, 4.1, 26.51], [-7.85, 2.34, 26.64], [-5.39, 0.87, 26.51], [-7.85, 5.82, 26.62], [-7.2, 0.88, 25.65], [-3.43, 4.04, 46.89], [-3.43, 0.92, 46.89], [-0.92, 2.48, 46.87], [-9.47, 2.48, 46.67], [-1.7, 0.92, 46.64], [-9.44, 5.69, 46.64], [-1.7, 4.04, 46.64], [-9.49, 2.48, 44.67], [-1.7, 0.85, 44.78], [-9.53, 5.69, 44.78], [-1.7, 4.11, 44.78], [-3.48, 4.08, 44.14], [-0.9, 5.69, 44.12], [-3.48, 0.87, 44.15], [-0.89, 2.48, 44.14], [-3.51, 4.08, 42.24], [-0.92, 5.69, 42.24], [-3.51, 0.87, 42.24], [-0.92, 2.48, 42.24], [-0.09, 0.87, 41.62], [-2.68, 5.69, 41.62], [-0.09, 4.08, 41.62], [-2.68, 2.48, 41.62], [-0.11, 0.87, 39.73], [-2.7, 5.69, 39.73], [-0.11, 4.08, 39.73], [-2.7, 2.48, 39.73], [-9.64, 2.48, 39.11], [-1.87, 0.87, 39.11], [-9.64, 5.69, 39.11], [-1.87, 4.08, 39.11], [-9.62, 2.48, 37.22], [-1.85, 0.87, 37.22], [-9.62, 5.69, 37.22], [-1.85, 4.08, 37.22], [-0.09, 0.87, 36.6], [-2.68, 5.69, 36.6], [-0.09, 4.08, 36.6], [-2.68, 2.48, 36.6], [-0.07, 0.88, 34.71], [-2.66, 5.69, 34.71], [-0.07, 4.08, 34.71], [-2.66, 2.48, 34.71], [-3.5, 4.08, 34.09], [-0.91, 5.69, 34.09], [-3.5, 0.87, 34.09], [-0.91, 2.48, 34.09], [-3.48, 4.08, 32.2], [-0.88, 5.69, 32.2], [-3.48, 0.87, 32.2], [-0.88, 2.48, 32.2], [-9.49, 2.48, 31.58], [-1.71, 0.87, 31.58], [-9.49, 5.69, 31.58], [-1.71, 4.08, 31.58], [-9.51, 2.5, 29.7], [-1.73, 0.86, 29.66], [-9.53, 5.66, 29.68], [-1.74, 4.09, 29.68], [-3.51, 4.09, 29.09], [-0.91, 5.67, 29.01], [-3.52, 0.86, 29.07], [-0.9, 2.49, 29.05], [-3.54, 4.15, 27.2], [-0.97, 5.7, 27.06], [-3.58, 0.8, 27.17], [-0.9, 2.46, 27.15], [-0.13, 0.87, 26.54], [-2.74, 5.68, 26.52], [-0.07, 4.08, 26.39], [-2.74, 2.48, 26.76], [-2.75, 2.47, 25.02]], "relaxed_positions_A": [[-4.63, 5.56, 6.87], [-2.77, 5.64, 7.16], [-2.71, 2.46, 7.36], [-4.45, 2.5, 7.12], [-1.83, 3.98, 7.71], [-10.32, 4.11, 7.75], [-5.18, 0.76, 7.76], [-2.01, 0.9, 7.96], [-4.64, 4.1, 9.6], [-2.61, 4.03, 9.74], [-2.6, 0.79, 9.78], [-4.45, 0.71, 9.79], [-1.85, 5.7, 10.5], [-10.34, 5.6, 10.55], [-5.17, 2.41, 10.58], [-2.03, 2.32, 10.67], [-4.62, 5.52, 12.33], [-2.59, 5.62, 12.41], [-2.59, 2.41, 12.44], [-4.45, 2.5, 12.5], [-1.86, 3.92, 13.22], [-0.0, 4.01, 13.28], [-5.18, 0.8, 13.31], [-2.03, 0.9, 13.39], [-4.62, 4.11, 15.05], [-2.59, 4.01, 15.13], [-2.59, 0.8, 15.16], [-4.45, 0.71, 15.22], [-1.86, 5.71, 15.94], [-0.0, 5.62, 16.0], [-5.18, 2.41, 16.03], [-2.03, 2.31, 16.11], [-4.62, 5.52, 17.77], [-2.59, 5.62, 17.85], [-2.59, 2.41, 17.88], [-4.45, 2.5, 17.94], [-1.86, 3.92, 18.66], [-0.0, 4.01, 18.72], [-5.18, 0.8, 18.75], [-2.03, 0.9, 18.83], [-4.64, 4.12, 20.54], [-2.62, 4.15, 20.48], [-2.59, 0.73, 20.56], [-4.45, 0.7, 20.76], [-1.88, 5.72, 21.38], [-0.06, 5.62, 21.53], [-5.32, 2.4, 21.27], [-1.98, 2.38, 21.19], [-4.63, 5.5, 23.44], [-2.75, 5.68, 24.38], [-2.54, 2.49, 22.83], [-4.23, 2.61, 23.97], [-1.92, 3.78, 24.08], [-0.05, 4.0, 24.35], [-5.09, 0.83, 24.24], [-2.09, 1.15, 24.07], [-9.81, 5.56, 6.87], [-7.95, 5.64, 7.16], [-7.89, 2.46, 7.36], [-9.63, 2.5, 7.12], [-7.01, 3.98, 7.71], [-5.14, 4.11, 7.75], [-10.36, 0.76, 7.76], [-7.19, 0.9, 7.96], [-9.82, 4.1, 9.6], [-7.79, 4.03, 9.74], [-7.78, 0.79, 9.78], [-9.63, 0.71, 9.79], [-7.03, 5.7, 10.5], [-5.16, 5.6, 10.55], [-10.35, 2.41, 10.58], [-7.21, 2.32, 10.67], [-9.8, 5.52, 12.33], [-7.77, 5.62, 12.41], [-7.77, 2.41, 12.44], [-9.63, 2.5, 12.5], [-7.04, 3.92, 13.22], [-5.18, 4.01, 13.28], [-10.36, 0.8, 13.31], [-7.21, 0.9, 13.39], [-9.8, 4.11, 15.05], [-7.77, 4.01, 15.13], [-7.77, 0.8, 15.16], [-9.63, 0.71, 15.22], [-7.04, 5.71, 15.94], [-5.18, 5.62, 16.0], [-10.36, 2.41, 16.03], [-7.21, 2.31, 16.11], [-9.8, 5.52, 17.77], [-7.77, 5.62, 17.85], [-7.77, 2.41, 17.88], [-9.63, 2.5, 17.94], [-7.04, 3.92, 18.66], [-5.18, 4.01, 18.72], [-10.36, 0.8, 18.75], [-7.21, 0.9, 18.83], [-9.81, 4.14, 20.51], [-7.79, 4.06, 20.55], [-7.79, 0.78, 20.6], [-9.64, 0.69, 20.7], [-7.03, 5.71, 21.39], [-5.18, 5.6, 21.61], [-10.27, 2.43, 21.49], [-7.28, 2.33, 21.48], [-9.91, 5.53, 23.36], [-7.88, 5.59, 23.28], [-7.82, 2.47, 23.28], [-9.68, 2.52, 23.45], [-7.06, 3.94, 23.93], [-5.36, 4.09, 24.47], [-0.08, 0.84, 24.45], [-7.15, 0.9, 23.98], [-8.61, 0.82, 46.91], [-8.61, 4.12, 46.91], [-6.1, 5.68, 46.89], [-4.28, 5.68, 46.69], [-6.88, 4.12, 46.66], [-4.26, 2.47, 46.66], [-6.88, 0.82, 46.66], [-4.3, 5.68, 44.69], [-6.88, 4.05, 44.8], [-4.34, 2.47, 44.8], [-6.88, 0.89, 44.8], [-8.66, 0.86, 44.16], [-6.08, 2.47, 44.14], [-8.66, 4.08, 44.16], [-6.07, 5.68, 44.15], [-8.69, 0.87, 42.26], [-6.1, 2.47, 42.26], [-8.69, 4.08, 42.26], [-6.1, 5.68, 42.26], [-5.27, 4.08, 41.64], [-7.86, 2.47, 41.64], [-5.27, 0.87, 41.64], [-7.86, 5.68, 41.64], [-5.29, 4.08, 39.75], [-7.88, 2.47, 39.75], [-5.29, 0.87, 39.75], [-7.88, 5.68, 39.75], [-4.46, 5.68, 39.13], [-7.05, 4.08, 39.13], [-4.46, 2.47, 39.13], [-7.05, 0.87, 39.13], [-4.44, 5.68, 37.24], [-7.03, 4.08, 37.24], [-4.44, 2.47, 37.24], [-7.03, 0.87, 37.24], [-5.27, 4.08, 36.61], [-7.86, 2.47, 36.61], [-5.27, 0.87, 36.61], [-7.86, 5.68, 36.61], [-5.25, 4.08, 34.72], [-7.84, 2.48, 34.72], [-5.25, 0.87, 34.72], [-7.84, 5.68, 34.72], [-8.68, 0.87, 34.1], [-6.09, 2.47, 34.1], [-8.68, 4.08, 34.1], [-6.09, 5.68, 34.1], [-8.66, 0.87, 32.22], [-6.06, 2.47, 32.22], [-8.66, 4.08, 32.22], [-6.06, 5.68, 32.22], [-4.3, 5.68, 31.6], [-6.89, 4.08, 31.6], [-4.3, 2.47, 31.6], [-6.89, 0.87, 31.6], [-4.32, 5.68, 29.73], [-6.93, 4.08, 29.7], [-4.32, 2.48, 29.71], [-6.93, 0.87, 29.71], [-8.71, 0.87, 29.17], [-6.07, 2.48, 29.1], [-8.67, 4.08, 28.99], [-6.08, 5.68, 29.11], [-8.84, 0.86, 27.35], [-6.11, 2.51, 27.24], [-8.67, 4.08, 27.02], [-6.12, 5.66, 27.25], [-5.3, 4.1, 26.52], [-7.85, 2.34, 26.63], [-5.39, 0.87, 26.52], [-7.85, 5.81, 26.62], [-7.2, 0.87, 25.65], [-3.43, 4.03, 46.91], [-3.43, 0.91, 46.91], [-0.92, 2.47, 46.89], [-9.46, 2.47, 46.69], [-1.69, 0.91, 46.66], [-9.44, 5.68, 46.66], [-1.69, 4.03, 46.66], [-9.48, 2.47, 44.69], [-1.7, 0.84, 44.8], [-9.53, 5.68, 44.8], [-1.7, 4.1, 44.8], [-3.48, 4.07, 44.16], [-0.89, 5.68, 44.14], [-3.48, 0.87, 44.16], [-0.89, 2.47, 44.15], [-3.51, 4.08, 42.26], [-0.92, 5.68, 42.26], [-3.51, 0.87, 42.26], [-0.92, 2.47, 42.26], [-0.09, 0.87, 41.64], [-2.68, 5.68, 41.64], [-0.09, 4.08, 41.64], [-2.68, 2.47, 41.64], [-0.11, 0.87, 39.75], [-2.7, 5.68, 39.75], [-0.11, 4.08, 39.75], [-2.7, 2.47, 39.75], [-9.64, 2.47, 39.13], [-1.87, 0.87, 39.13], [-9.64, 5.68, 39.13], [-1.87, 4.08, 39.13], [-9.62, 2.47, 37.24], [-1.85, 0.87, 37.24], [-9.62, 5.68, 37.24], [-1.85, 4.08, 37.24], [-0.09, 0.87, 36.61], [-2.68, 5.68, 36.61], [-0.09, 4.08, 36.61], [-2.68, 2.47, 36.61], [-0.07, 0.87, 34.72], [-2.66, 5.68, 34.72], [-0.07, 4.08, 34.72], [-2.66, 2.48, 34.72], [-3.49, 4.08, 34.1], [-0.9, 5.68, 34.1], [-3.49, 0.87, 34.1], [-0.9, 2.47, 34.1], [-3.47, 4.08, 32.22], [-0.88, 5.68, 32.22], [-3.47, 0.87, 32.22], [-0.88, 2.47, 32.22], [-9.48, 2.47, 31.6], [-1.71, 0.87, 31.6], [-9.48, 5.68, 31.6], [-1.71, 4.08, 31.6], [-9.51, 2.49, 29.71], [-1.74, 0.86, 29.67], [-9.52, 5.66, 29.7], [-1.74, 4.09, 29.69], [-3.52, 4.09, 29.09], [-0.9, 5.66, 29.02], [-3.52, 0.86, 29.07], [-0.9, 2.49, 29.05], [-3.54, 4.15, 27.21], [-0.96, 5.7, 27.08], [-3.58, 0.8, 27.18], [-0.9, 2.45, 27.16], [-0.12, 0.87, 26.55], [-2.74, 5.68, 26.53], [-0.07, 4.08, 26.4], [-2.74, 2.48, 26.75], [-2.74, 2.47, 25.01]], "largest_force_eV_per_A": 0.057}, "notes_on_the_results": {"warnings": ["The slab of ZnGeN₂ carries a field, by which its levels are put 0.13 eV lower at the interface than in its middle. The values are less sure for that.", "Alone, the slab of SiC carries a field, by which its bare levels were moved 0.45 eV.", "Alone, the slab of SiC has states deep in its gap, as a face that isn't fully reconstructed does. Its bare levels, the dipole and the work may therefore be far from a real surface's, and so may the line-up where the crystals hardly bond.", "The joined cell has rearranged, moving an atom of Si in SiC by 2.0 Å, and another search could end elsewhere.", "Alone, the slab of SiC has rearranged, moving an atom of Si by 2.1 Å. Its bare levels are that slab's, and the work is measured against it."]}, "run_times": ["structure search with the learned potential PET-MAD and D3 (256 atoms): 1,057 s on 16 vCPUs (AMD EPYC).", "r²SCAN+rVV10 potentials and edges of a bulk crystal in our DFT code, 2 runs (12 to 16 atoms): 10 s each on 16 vCPUs (AMD EPYC).", "HSE06 band edges of a bulk crystal in our DFT code, 2 runs (12 to 16 atoms): 13 to 16 s each on 16 vCPUs (AMD EPYC, Intel Xeon).", "r²SCAN+rVV10 relaxation of a slab in our DFT code, 7 runs (112 to 256 atoms): 61 to 846 s each on 16 vCPUs (AMD EPYC).", "r²SCAN+rVV10 single point of a slab in our DFT code, 7 runs (112 to 256 atoms): 31 to 377 s each on 16 vCPUs (AMD EPYC, Intel Xeon)."]}